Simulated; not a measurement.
{"series": "Wet etching by H₃O⁺ (hydrolysis), with 3 further water molecules: Si–SiH₃, with H or OH on the centre", "what_changes": "the number of OH groups on the centre", "about": "These values are gathered from the members' own records, and the series may have further members that aren't given here. A pair of members is compared in the methods that have both. The methods disagree on it if two put it in opposite orders, each by more than any stated margin, and it's otherwise too close to tell if one is within that margin. Signs are counted likewise. A percentage is null where the mean size is within the margin. Agreement between methods doesn't show that they're right.", "quantities": [{"quantity": "the free-energy barrier at 25 °C, in kJ/mol, as the largest rise from the separate reactants, their complex or an intermediate", "methods_and_checks": ["Each cluster is a free molecule, whose name gives the bond that breaks after a dash, or as atoms 1 and 2 of its SMILES, and one step's rate isn't a film's etch rate. The functionals' values are def2-TZVPD single points by PySCF 2.15.1, in SMD water unless another continuum is named, on B3LYP-D4's structures, which a learned potential proposed, and with B3LYP-D4's vibrations. Any CCSD(T) is Psi4 1.11's DLPNO, with MP2's correction to the basis limit and ωB97M-V's solvation. The separate reactants are the cluster alone, and the etchant with its waters, each at 1 mol/L but for water, which is pure. Every method's barrier is along the path whose top is the lowest found by ωB97M-V, though it may start from a minimum beside that path, and every method's highest free energy is on that same path, which needn't be the lowest by the other methods. These calculations missed their check against measurements. ωB97M-V's barriers are 13 kJ/mol (17%) off on average for molecules in water, and order 49 of 53 clearly different pairs rightly, but its differences are about as far off as the measured ones are large. Against films' etch rates it's 27 kJ/mol (30%) off for Si, Ge and their compounds, and 44 (54%) too low for metals' oxides. It orders only 24 of 35 clear pairs of films rightly, and wrongly makes nitride faster than silica in dilute HF, and Ge slower than Si in H₂O₂.", "H₃O⁺ has to stay beside the bond, and one of its own few waters attacks, so its barrier is probably higher than in a bath. ", "Water's own path also runs in such a bath, so a barrier above water's doesn't mean that this etchant slows the step."], "members": [{"member": "SiH₃–SiH₃", "note": "Direct.", "PBE0-D3(BJ)": 167.6, "r²SCAN-D4": 160.6, "LC-ωPBE-D3(BJ)": 180.9, "CCSD(T)": 184.8, "ωB97M-V in C-PCM": 177.3}, {"member": "SiH₂(OH)–SiH₃", "note": "Direct.", "PBE0-D3(BJ)": 150.7, "r²SCAN-D4": 148.8, "LC-ωPBE-D3(BJ)": 168.4, "CCSD(T)": 163.3, "ωB97M-V in C-PCM": 170.6}, {"member": "SiH(OH)₂–SiH₃", "note": "Direct.", "PBE0-D3(BJ)": 139.5, "r²SCAN-D4": 135.7, "LC-ωPBE-D3(BJ)": 157.9, "CCSD(T)": 153.6, "ωB97M-V in C-PCM": 160.1}, {"member": "Si(OH)₃–SiH₃", "note": "Associative.", "PBE0-D3(BJ)": 138.2, "r²SCAN-D4": 135.2, "LC-ωPBE-D3(BJ)": 156.0, "CCSD(T)": 154.0, "ωB97M-V in C-PCM": 158.2}]}, {"quantity": "the path's highest free energy above the separate reactants at 25 °C, in kJ/mol", "methods_and_checks": ["Each cluster is a free molecule, whose name gives the bond that breaks after a dash, or as atoms 1 and 2 of its SMILES, and one step's rate isn't a film's etch rate. The functionals' values are def2-TZVPD single points by PySCF 2.15.1, in SMD water unless another continuum is named, on B3LYP-D4's structures, which a learned potential proposed, and with B3LYP-D4's vibrations. Any CCSD(T) is Psi4 1.11's DLPNO, with MP2's correction to the basis limit and ωB97M-V's solvation. The separate reactants are the cluster alone, and the etchant with its waters, each at 1 mol/L but for water, which is pure. Every method's barrier is along the path whose top is the lowest found by ωB97M-V, though it may start from a minimum beside that path, and every method's highest free energy is on that same path, which needn't be the lowest by the other methods. These calculations missed their check against measurements. ωB97M-V's barriers are 13 kJ/mol (17%) off on average for molecules in water, and order 49 of 53 clearly different pairs rightly, but its differences are about as far off as the measured ones are large. Against films' etch rates it's 27 kJ/mol (30%) off for Si, Ge and their compounds, and 44 (54%) too low for metals' oxides. It orders only 24 of 35 clear pairs of films rightly, and wrongly makes nitride faster than silica in dilute HF, and Ge slower than Si in H₂O₂.", "H₃O⁺ has to stay beside the bond, and one of its own few waters attacks, so its barrier is probably higher than in a bath. ", "Water's own path also runs in such a bath, so a barrier above water's doesn't mean that this etchant slows the step."], "members": [{"member": "SiH₃–SiH₃", "PBE0-D3(BJ)": 167.6, "r²SCAN-D4": 160.6, "LC-ωPBE-D3(BJ)": 180.9, "CCSD(T)": 184.8, "ωB97M-V in C-PCM": 177.3}, {"member": "SiH₂(OH)–SiH₃", "PBE0-D3(BJ)": 150.7, "r²SCAN-D4": 148.8, "LC-ωPBE-D3(BJ)": 168.4, "CCSD(T)": 163.3, "ωB97M-V in C-PCM": 170.6}, {"member": "SiH(OH)₂–SiH₃", "PBE0-D3(BJ)": 139.5, "r²SCAN-D4": 135.7, "LC-ωPBE-D3(BJ)": 157.9, "CCSD(T)": 153.6, "ωB97M-V in C-PCM": 160.1}, {"member": "Si(OH)₃–SiH₃", "PBE0-D3(BJ)": 138.2, "r²SCAN-D4": 135.2, "LC-ωPBE-D3(BJ)": 156.0, "CCSD(T)": 154.0, "ωB97M-V in C-PCM": 158.2}]}]}